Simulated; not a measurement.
{"series": "Reactions with SiH2I2 in the gas: exchange of ligands, by its Si–I, at a precursor's CH2CHCH2", "what_changes": "the precursor, which may be a fragment of one or the product of its earlier exchanges, and may never have been made", "about": "These values are gathered from the members' own records, and the series may have further members that aren't given here. A pair of members is compared in the methods that have both. The methods disagree on it if two put it in opposite orders, each by more than any stated margin, and it's otherwise too close to tell if one is within that margin. Signs are counted likewise. A percentage is null where the mean size is within the margin. Agreement between methods doesn't show that they're right.", "quantities": [{"quantity": "the reaction's enthalpy at 298 K, in kJ/mol", "methods_and_checks": ["Single points in def2-TZVPD in PySCF, on ωB97X-D3(BJ) structures (or in a few cases ωB97X-V's) that the learned potential OrbMol-v2 proposed, with harmonic thermal terms. Each is one reaction of free molecules in the gas, which was listed by rule, and the pair may react faster in another way. Against measurements on small molecules, ωB97M-V missed three of our five marks. Its reaction enthalpies are off by 7 kJ/mol on average (8%) in 27 cases with no transition metal, which passed, and by 20 (24%) in 14 with one, which missed. Its 16 rates of abstraction are off threefold on average, which passed. Its 12 other rates are off twentyfold, and their changes between like cases by 106%, which missed. The worst are its only two of transition metals: Ti(NMe2)4 with NH3 is ten million times too slow, for no known reason, and Fe(CO)4 with H2, which changes spin, 20,000 times too fast. Its 20 activation energies are off by 7 kJ/mol (42%), which missed. In that order CCSD(T), which lacks that Ti case, is off by 6%, 16%, elevenfold, eightfold and 21%. Four more cases have no calculated rate. Nearly all the rates are of silanes and germanes, and none is of Mo, W, Ru, Rh or Ir, nor of an exchange between centres, a silylation, an addition to an oxo or a transfer of O."], "members": [{"member": "Co(CH2CHCH2)(CO)3 + SiH2I2 → CoI(CO)3 + SiH2ICH2CHCH2 (CoI(CO)3 as a triplet)", "note": "Its own record has doubts.", "ωB97M-V": -41.9, "PW6B95-D3(BJ)": -31.4, "PBE0-D3(BJ)": -22.4, "r²SCAN-D4": 37.7}, {"member": "Mo(CH2CHCH2)Cp(CO)2 + SiH2I2 → MoCpI(CO)2 + SiH2ICH2CHCH2 (Cp is cyclopentadienyl, C5H5)", "note": "Its own record has doubts.", "ωB97M-V": 60.6, "PW6B95-D3(BJ)": 66.8, "PBE0-D3(BJ)": 71.4, "r²SCAN-D4": 69.5}, {"member": "Ni(CH2CHCH2)Cp + SiH2I2 → NiCpI + SiH2ICH2CHCH2 (Cp is cyclopentadienyl, C5H5) (NiCpI as a triplet)", "note": "Its own record has doubts.", "ωB97M-V": -28.3, "PW6B95-D3(BJ)": -26.5, "PBE0-D3(BJ)": -28.3, "r²SCAN-D4": 11.8}, {"member": "Rh(CH2CHCH2)3 + SiH2I2 → Rh(CH2CHCH2)2I + SiH2ICH2CHCH2", "ωB97M-V": -16.9, "PW6B95-D3(BJ)": -17.4, "PBE0-D3(BJ)": -15.0, "r²SCAN-D4": -6.6}], "agreement": {"margin": 4.0, "all methods": {"on_each_member's_sign": {"agree": 2, "disagree": 2}, "on_each_pair's_order": {"agree": 3, "disagree": 3}}, "PW6B95-D3(BJ) against ωB97M-V": {"on_each_member's_sign": {"agree": 4, "disagree": 0}, "on_each_pair's_order": {"agree": 6, "disagree": 0}, "mean_difference": 4.5, "mean_absolute_difference_as_percent_of_the_mean_size": 12.9, "mean_absolute_difference_in_changes_between_members_as_percent_of_their_mean_size": 11.7}, "PBE0-D3(BJ) against ωB97M-V": {"on_each_member's_sign": {"agree": 4, "disagree": 0}, "on_each_pair's_order": {"agree": 5, "disagree": 1}, "mean_difference": 8.05, "mean_absolute_difference_as_percent_of_the_mean_size": 21.8, "mean_absolute_difference_in_changes_between_members_as_percent_of_their_mean_size": 21.1}, "r²SCAN-D4 against ωB97M-V": {"on_each_member's_sign": {"agree": 2, "disagree": 2}, "on_each_pair's_order": {"agree": 3, "disagree": 3}, "mean_difference": 34.7, "mean_absolute_difference_as_percent_of_the_mean_size": 94.0, "mean_absolute_difference_in_changes_between_members_as_percent_of_their_mean_size": 75.9}}}, {"quantity": "the enthalpy of the fastest path's highest saddle over the free reactants at 298 K, in kJ/mol", "methods_and_checks": ["Single points in def2-TZVPD in PySCF, on ωB97X-D3(BJ) structures (or in a few cases ωB97X-V's) that the learned potential OrbMol-v2 proposed, with harmonic thermal terms. Each is one reaction of free molecules in the gas, which was listed by rule, and the pair may react faster in another way. Against measurements on small molecules, ωB97M-V missed three of our five marks. Its reaction enthalpies are off by 7 kJ/mol on average (8%) in 27 cases with no transition metal, which passed, and by 20 (24%) in 14 with one, which missed. Its 16 rates of abstraction are off threefold on average, which passed. Its 12 other rates are off twentyfold, and their changes between like cases by 106%, which missed. The worst are its only two of transition metals: Ti(NMe2)4 with NH3 is ten million times too slow, for no known reason, and Fe(CO)4 with H2, which changes spin, 20,000 times too fast. Its 20 activation energies are off by 7 kJ/mol (42%), which missed. In that order CCSD(T), which lacks that Ti case, is off by 6%, 16%, elevenfold, eightfold and 21%. Four more cases have no calculated rate. Nearly all the rates are of silanes and germanes, and none is of Mo, W, Ru, Rh or Ir, nor of an exchange between centres, a silylation, an addition to an oxo or a transfer of O."], "members": [{"member": "Co(CH2CHCH2)(CO)3 + SiH2I2 → CoI(CO)3 + SiH2ICH2CHCH2 (CoI(CO)3 as a triplet)", "note": "Its own record has doubts.", "ωB97M-V": 102.5, "PW6B95-D3(BJ)": 94.7, "PBE0-D3(BJ)": 106.3, "r²SCAN-D4": 172.2}, {"member": "Ni(CH2CHCH2)Cp + SiH2I2 → NiCpI + SiH2ICH2CHCH2 (Cp is cyclopentadienyl, C5H5) (NiCpI as a triplet)", "note": "Its own record has doubts.", "ωB97M-V": 78.7, "PW6B95-D3(BJ)": 69.5, "PBE0-D3(BJ)": 63.1, "r²SCAN-D4": 106.9}, {"member": "Rh(CH2CHCH2)3 + SiH2I2 → Rh(CH2CHCH2)2I + SiH2ICH2CHCH2", "ωB97M-V": 19.0, "PW6B95-D3(BJ)": 16.9, "PBE0-D3(BJ)": 16.1, "r²SCAN-D4": 31.1}], "agreement": {"margin": 4.0, "all methods": {"on_each_member's_sign": {"agree": 3, "disagree": 0}, "on_each_pair's_order": {"agree": 3, "disagree": 0}}, "PW6B95-D3(BJ) against ωB97M-V": {"on_each_member's_sign": {"agree": 3, "disagree": 0}, "on_each_pair's_order": {"agree": 3, "disagree": 0}, "mean_difference": -6.37, "mean_absolute_difference_as_percent_of_the_mean_size": 9.5, "mean_absolute_difference_in_changes_between_members_as_percent_of_their_mean_size": 8.5}, "PBE0-D3(BJ) against ωB97M-V": {"on_each_member's_sign": {"agree": 3, "disagree": 0}, "on_each_pair's_order": {"agree": 3, "disagree": 0}, "mean_difference": -4.9, "mean_absolute_difference_as_percent_of_the_mean_size": 11.1, "mean_absolute_difference_in_changes_between_members_as_percent_of_their_mean_size": 23.2}, "r²SCAN-D4 against ωB97M-V": {"on_each_member's_sign": {"agree": 3, "disagree": 0}, "on_each_pair's_order": {"agree": 3, "disagree": 0}, "mean_difference": 36.7, "mean_absolute_difference_as_percent_of_the_mean_size": 54.9, "mean_absolute_difference_in_changes_between_members_as_percent_of_their_mean_size": 69.0}}}]}